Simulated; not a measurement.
{"series": "Adsorption of compounds of Zr on Si₀.₅Ge₀.₅(100)-(2×1), with one Cl on each dimer atom", "what_changes": "the ligands", "about": "These values are gathered from the members' own records, and the series may have further members that aren't given here. A pair of members is compared in the methods that have both. The methods disagree on it if two put it in opposite orders, each by more than any stated margin, and it's otherwise too close to tell if one is within that margin. Signs are counted likewise. A percentage is null where the mean size is within the margin. Agreement between methods doesn't show that they're right.", "quantities": [{"quantity": "adsorption energy, in eV", "methods_and_checks": ["Plane-wave PAW DFT, with one adsorbate in a periodic slab's cell. A learned potential proposed the poses, r²SCAN+rVV10 relaxed the best, and the other functionals took its lowest structure, which they relaxed again on metals and left as it was elsewhere, so another form may be lower in them. Each value is for the lowest structure found in which the adsorbate stays whole, counted from the clean slab and the free adsorbate, and is negative for binding. A member that reacted in every start, or in effect in its lowest structure, is missing. Reactions weren't searched for and no barrier was calculated, so a member with no remark on a lower product may be only metastable too. Members can also differ in their cell, as each one's coverage shows, and unlike surfaces in their slab's thickness and in how fully they're ended."], "members": [{"member": "ZrCl4", "note": "0.8 per nm²; Zr partly bonded to the surface's Cl at 3.45 Å; its class is unchecked against measurements", "r²SCAN+rVV10": -0.36, "rev-vdW-DF2": -0.31, "RPBE-D3": -0.28, "HSE06-D3": -0.47, "ωB97M-V": -0.41}, {"member": "Zr(NMe2)4", "note": "0.8 per nm²; N bonded to the surface's Si at 1.87 Å; the search also met a lower product of a reaction, at -1.73 eV in r²SCAN+rVV10; its class is unchecked against measurements", "r²SCAN+rVV10": -0.85, "rev-vdW-DF2": -0.63, "RPBE-D3": -0.35, "HSE06-D3": -0.84, "ωB97M-V": -1.08}, {"member": "ZrCp(NMe2)3", "note": "0.8 per nm²; no bond to the surface; its class is unchecked against measurements; its own record has a doubt", "r²SCAN+rVV10": -0.64, "rev-vdW-DF2": -0.57, "RPBE-D3": -0.58, "HSE06-D3": -0.68}, {"member": "Zr(NEtMe)4", "note": "0.4 per nm²; no bond to the surface; its class is unchecked against measurements; its own record has a doubt. ", "r²SCAN+rVV10": -0.69, "rev-vdW-DF2": -0.63, "RPBE-D3": -0.61, "HSE06-D3": -0.74}], "agreement": {"margin": 0.05, "all methods": {"on_each_member's_sign": {"agree": 4, "disagree": 0}, "on_each_pair's_order": {"agree": 3, "disagree": 2, "too_close_to_tell": 1}}, "rev-vdW-DF2 against r²SCAN+rVV10": {"on_each_member's_sign": {"agree": 4, "disagree": 0}, "on_each_pair's_order": {"agree": 4, "disagree": 0, "too_close_to_tell": 2}, "mean_difference": 0.1, "mean_absolute_difference_as_percent_of_the_mean_size": 15.7, "mean_absolute_difference_in_changes_between_members_as_percent_of_their_mean_size": 34.2}, "RPBE-D3 against r²SCAN+rVV10": {"on_each_member's_sign": {"agree": 4, "disagree": 0}, "on_each_pair's_order": {"agree": 3, "disagree": 2, "too_close_to_tell": 1}, "mean_difference": 0.18, "mean_absolute_difference_as_percent_of_the_mean_size": 28.3, "mean_absolute_difference_in_changes_between_members_as_percent_of_their_mean_size": 86.8}, "HSE06-D3 against r²SCAN+rVV10": {"on_each_member's_sign": {"agree": 4, "disagree": 0}, "on_each_pair's_order": {"agree": 5, "disagree": 0, "too_close_to_tell": 1}, "mean_difference": -0.0475, "mean_absolute_difference_as_percent_of_the_mean_size": 8.3, "mean_absolute_difference_in_changes_between_members_as_percent_of_their_mean_size": 24.3}, "ωB97M-V against r²SCAN+rVV10": {"on_each_member's_sign": {"agree": 2, "disagree": 0}, "on_each_pair's_order": {"agree": 1, "disagree": 0}, "mean_difference": -0.14, "mean_absolute_difference_as_percent_of_the_mean_size": 23.1, "mean_absolute_difference_in_changes_between_members_as_percent_of_their_mean_size": 36.7}}}]}